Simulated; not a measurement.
{"series": "Adsorption of Mo(CO)6 on bare oxides", "what_changes": "the oxide", "about": "These values are gathered from the members' own records, and the series may have further members that aren't given here. A pair of members is compared in the methods that have both. The methods disagree on it if two put it in opposite orders, each by more than any stated margin, and it's otherwise too close to tell if one is within that margin. Signs are counted likewise. A percentage is null where the mean size is within the margin. Agreement between methods doesn't show that they're right.", "quantities": [{"quantity": "adsorption energy, in eV", "methods_and_checks": ["Plane-wave PAW DFT, with one adsorbate in a periodic slab's cell. A learned potential proposed the poses, r²SCAN+rVV10 relaxed the best, and the other functionals took its lowest structure, which they relaxed again on metals and left as it was elsewhere, so another form may be lower in them. Each value is for the lowest structure found in which the adsorbate stays whole, counted from the clean slab and the free adsorbate, and is negative for binding. A member that reacted in every start, or in effect in its lowest structure, is missing. Reactions weren't searched for and no barrier was calculated, so a member with no remark on a lower product may be only metastable too. Members can also differ in their cell, as each one's coverage shows, and unlike surfaces in their slab's thickness and in how fully they're ended."], "members": [{"member": "bare MgO(100)", "note": "0.7 per nm²; C bonded to the surface's O at 1.24 Å, with 4 Mg–O bonds of the slab opened; its class is unchecked against measurements", "r²SCAN+rVV10": -0.59, "rev-vdW-DF2": -0.26, "RPBE-D3": -0.26, "HSE06-D3": -0.81, "ωB97M-V": -0.43}, {"member": "bare α-quartz SiO₂(0001), closed by siloxane bridges", "note": "0.7 per nm²; no bond to the surface; its class is unchecked against measurements", "r²SCAN+rVV10": -0.37, "rev-vdW-DF2": -0.3, "RPBE-D3": -0.39, "HSE06-D3": -0.49, "ωB97M-V": -0.4}, {"member": "bare anatase TiO₂(101)", "note": "0.9 per nm²; O bonded to the surface's Ti at 2.58 Å; its class is unchecked against measurements", "r²SCAN+rVV10": -0.88, "rev-vdW-DF2": -0.6, "RPBE-D3": -0.55, "HSE06-D3": -0.96, "ωB97M-V": -0.91}, {"member": "bare Cu₂O(111)", "note": "0.8 per nm²; C bonded to the surface's O at 1.32 Å, with 1 Mo–C bond much stretched, with 1 Cu–O bond of the slab opened; counted from another form of the clean slab, 0.12 eV below its first in r²SCAN+rVV10; its class is unchecked against measurements; its own record has a doubt", "r²SCAN+rVV10": -1.41, "rev-vdW-DF2": -0.84, "RPBE-D3": -0.85, "HSE06-D3": -1.22, "ωB97M-V": -0.72}, {"member": "bare wurtzite ZnO(10-10)", "note": "0.7 per nm²; C bonded to the surface's O at 1.37 Å; its class is unchecked against measurements", "r²SCAN+rVV10": -1.53, "rev-vdW-DF2": -1.09, "RPBE-D3": -0.94, "HSE06-D3": -1.48, "ωB97M-V": -1.43}, {"member": "bare β-Ga₂O₃(010)", "note": "0.7 per nm²; C bonded to the surface's O at 1.34 Å; counted from a metastable form of the clean slab; its class is unchecked against measurements", "r²SCAN+rVV10": -1.72, "rev-vdW-DF2": -1.16, "RPBE-D3": -0.69, "HSE06-D3": -1.67, "ωB97M-V": -1.71}, {"member": "bare bixbyite Y₂O₃(111)", "note": "0.5 per nm²; O bonded to the surface's Y at 2.38 Å; its class is unchecked against measurements", "r²SCAN+rVV10": -2.09, "rev-vdW-DF2": -1.69, "RPBE-D3": -1.32, "HSE06-D3": -2.18, "ωB97M-V": -1.95}, {"member": "bare monoclinic ZrO₂(-111)", "note": "0.8 per nm²; O bonded to the surface's Zr at 2.20 Å; its class is unchecked against measurements", "r²SCAN+rVV10": -1.41, "rev-vdW-DF2": -0.99, "RPBE-D3": -0.55, "HSE06-D3": -1.56, "ωB97M-V": -1.27}, {"member": "bare α-MoO₃(010)", "note": "0.8 per nm²; no bond to the surface; its class is unchecked against measurements", "r²SCAN+rVV10": -0.47, "rev-vdW-DF2": -0.29, "RPBE-D3": -0.35, "HSE06-D3": -0.48, "ωB97M-V": -0.48}, {"member": "bare bixbyite In₂O₃(111)", "note": "0.6 per nm²; C bonded to the surface's O at 1.33 Å, with 1 In–O bond of the slab opened; its class is unchecked against measurements; its own record has a doubt", "r²SCAN+rVV10": -1.11, "rev-vdW-DF2": -0.66, "RPBE-D3": -0.38, "HSE06-D3": -1.23}, {"member": "bare rutile SnO₂(110)", "note": "0.8 per nm²; O partly bonded to the surface's Sn at 2.46 Å; its class is unchecked against measurements", "r²SCAN+rVV10": -1.15, "rev-vdW-DF2": -0.77, "RPBE-D3": -0.6, "HSE06-D3": -1.16, "ωB97M-V": -1.25}, {"member": "bare hexagonal La₂O₃(0001)", "note": "0.8 per nm²; O bonded to the surface's La at 2.53 Å, with 2 La–O bonds of the slab opened; its class is unchecked against measurements", "r²SCAN+rVV10": -1.13, "rev-vdW-DF2": -0.71, "RPBE-D3": -0.27, "HSE06-D3": -1.36, "ωB97M-V": -0.94}, {"member": "bare monoclinic HfO₂(-111)", "note": "0.8 per nm²; O bonded to the surface's Hf at 2.19 Å; its class is unchecked against measurements", "r²SCAN+rVV10": -1.53, "rev-vdW-DF2": -1.05, "RPBE-D3": -0.64, "HSE06-D3": -1.61, "ωB97M-V": -1.34}, {"member": "bare monoclinic WO₃(001)", "note": "0.9 per nm²; O bonded to the surface's W at 2.59 Å; its class is unchecked against measurements", "r²SCAN+rVV10": -0.9, "rev-vdW-DF2": -0.63, "RPBE-D3": -0.63, "HSE06-D3": -0.94, "ωB97M-V": -0.89}], "agreement": {"margin": 0.05, "all methods": {"on_each_member's_sign": {"agree": 14, "disagree": 0}, "on_each_pair's_order": {"agree": 55, "disagree": 22, "too_close_to_tell": 14}}, "rev-vdW-DF2 against r²SCAN+rVV10": {"on_each_member's_sign": {"agree": 14, "disagree": 0}, "on_each_pair's_order": {"agree": 81, "disagree": 0, "too_close_to_tell": 10}, "mean_difference": 0.375, "mean_absolute_difference_as_percent_of_the_mean_size": 32.2, "mean_absolute_difference_in_changes_between_members_as_percent_of_their_mean_size": 27.5}, "RPBE-D3 against r²SCAN+rVV10": {"on_each_member's_sign": {"agree": 14, "disagree": 0}, "on_each_pair's_order": {"agree": 62, "disagree": 12, "too_close_to_tell": 17}, "mean_difference": 0.562, "mean_absolute_difference_as_percent_of_the_mean_size": 48.6, "mean_absolute_difference_in_changes_between_members_as_percent_of_their_mean_size": 64.5}, "HSE06-D3 against r²SCAN+rVV10": {"on_each_member's_sign": {"agree": 14, "disagree": 0}, "on_each_pair's_order": {"agree": 80, "disagree": 2, "too_close_to_tell": 9}, "mean_difference": -0.0614, "mean_absolute_difference_as_percent_of_the_mean_size": 8.8, "mean_absolute_difference_in_changes_between_members_as_percent_of_their_mean_size": 22.2}, "ωB97M-V against r²SCAN+rVV10": {"on_each_member's_sign": {"agree": 13, "disagree": 0}, "on_each_pair's_order": {"agree": 65, "disagree": 4, "too_close_to_tell": 9}, "mean_difference": 0.112, "mean_absolute_difference_as_percent_of_the_mean_size": 11.9, "mean_absolute_difference_in_changes_between_members_as_percent_of_their_mean_size": 32.3}}}]}